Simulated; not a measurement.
{"material": "Pm-3m YB₆(110) on P4₂/nmc HfO₂(100)", "family": "metals on semiconductors and insulators", "design": {"substrate": "HfO2 P4_2/nmc", "film": "YB6", "fit": 1}, "method": "One abrupt interface between two stoichiometric slabs in vacuum, at 0 K, with the film strained to the substrate. Indices are on the axes of each space group's standard setting. Each crystal was relaxed beforehand in r²SCAN+rVV10 in VASP. The learned potential PET-MAD ranked its faces and endings, and with D3 chose the arrangement, and but for magnetic metals and some other magnets set the film's thinning and inner displacements and each slab's far face, which DFT holds as they are. r²SCAN+rVV10 in our DFT code (PAW, 480 eV, dipole correction) relaxed up to 6 Å on each side of the interface, and the same atoms of each slab alone, for up to three pairs of endings. The values are those of the pair with the highest work of separation less the cost of its two cuts, which is the potential's less what the bare slabs gain in DFT. Band edges are those of the unstrained bulk crystals in HSE06, plus any spin–orbit shift from r²SCAN in VASP, lined up by the atoms' potentials in each slab's middle, and followed to the interface along any field there.", "check_against_measurements": {"summary": "The barriers were compared with published measurements on 249 pairs, whatever face was measured and with a pair's two barriers related by its measured gap, and were 0.45 eV off for electrons and 0.53 for holes (root mean square), with the largest misses on wide gaps. Their differences between two substrates under one metal beat predicting none, though for electrons only narrowly without the gaps of over 5 eV, but those between two metals on one substrate didn't: they were 0.44 eV off against 0.38, though 70% of those measured at 0.2 eV or more had the right sign. The works were compared with those of 62 pairs, mostly from liquid drops on ceramics or glass and then raised by 28% (the median by which the solid metals' calculated surface energies exceed their liquids' measured surface tensions), and were 0.76 J/m² too high on average, most of all on nitrides, SiC and diamond, and their differences were worse than predicting none (1.04 against 0.54 J/m²). The dipole is unchecked. Where two metals' barriers were calculated to differ by 0.65 eV or more, the measured difference was typically a third of that, so a ranking of metals is the calculation's, and may not hold in real contacts. The 25 electron barriers that were calculated at 0.6 eV or less, with 1.5 eV or more for holes, were 0.5 eV too low on average. About a fifth of the library was added after this comparison: most of its magnets, ordered alloys and semimetals, every crystal of over 24 atoms, and those with Pr, Nd or a noble gas. Eleven electron barriers with those metals, seven of them Cr's, were then 0.77 eV off, or 0.43 without Cr on BN, which was 2.2 eV too low. Three more were stopped unfinished.", "properties": {"electron barrier": {"bar": "missed, with an error in a change of substrate of 0.63 eV, against a bar of 0.40 and 1.31 for predicting no change", "least_change_taken_as_resolved": "0.65 eV"}, "hole barrier": {"bar": "missed, with an error in a change of substrate of 0.80 eV, against a bar of 0.40 and 1.71 for predicting no change", "least_change_taken_as_resolved": "0.8 eV"}}, "failed": {"a barrier's change between two metals on one substrate": "an error of 0.44 eV, against a bar of 0.40 and 0.38 for predicting no change", "work of separation": "an error in a change of 1.04 J/m², against a bar of 0.45 and 0.54 for predicting no change"}}, "known_limit": "Against measurements of liquid metals on crystals with a gap, this method's works of separation did worse than predicting no change. They are those of ideal, clean faces, and can be many times the measured ones, above all on diamond, SiC and nitrides.", "warnings": ["Nothing tests how far the two crystals would react in time, or whether this interface could be grown. Other faces, endings or oxygen contents can give very different values."], "substrate": {"formula": "HfO2", "space_group": "P4_2/nmc", "lattice_lengths_A": [3.564, 3.564, 5.152], "face": "(100)", "cells_in_the_ending": 1, "outer_planes_before_relaxing": "HfO₂, HfO₂ at 1.8 Å", "on_the_relaxed_bare_face": "each element's outermost atom lies at a depth of 0.0 Å for O and 0.3 Å for Hf", "hse06_gap_eV": 6.3, "r2scan_rvv10_gap_without_spin_orbit_coupling_eV": 5.16, "spin_orbit_coupling_included": true, "bare_ionisation_energy_eV": 7.19, "bare_electron_affinity_eV": 0.88}, "film": {"formula": "YB6", "space_group": "Pm-3m", "lattice_lengths_A": [4.086, 4.086, 4.086], "face": "(110)", "cells_in_the_ending": 1, "outer_planes_before_relaxing": "B₂, B₂ at 1.1 Å, YB₂ at 2.0 Å, B₂ at 2.9 Å", "on_the_relaxed_bare_face": "each element's outermost atom lies at a depth of 0.0 Å for B and 1.6 Å for Y", "note": "The lattice lengths are the unstrained crystal's, and the bare levels the strained film's.", "bare_work_function_eV": 5.52}, "fit": "3 cells of YB₆(110) on 4 of HfO₂(100), with [1-11] along [010], in 73.5 Å² and 216 atoms; the film is strained by +3.0% and +0.7% in the plane and −1.1% along its normal", "values": {"electron_barrier_eV": 2.31, "hole_barrier_eV": 3.99, "work_of_separation_J_per_m2": 1.77, "shortest_distance_across_A": 1.46, "interface_dipole_eV": 2.32}, "standard_errors": {}, "definitions": {"electron_barrier_eV": "The substrate's conduction edge less the Fermi level.", "hole_barrier_eV": "The Fermi level less the substrate's valence edge.", "work_of_separation_J_per_m2": "The energy to part the interface into two relaxed slabs, with the film still strained.", "shortest_distance_across_A": "The shortest distance between an atom of the substrate and one of the film.", "interface_dipole_eV": "How far joining raises the film's levels against the substrate's, from where a common vacuum level puts them."}, "search": ["the learned potential PET-MAD, with D3's dispersion, relaxed 32 placings of 2 pairs of endings, and has a work of separation of 1.62 J/m² for this one", "HfO₂ ends, before relaxing and in one cell of its face, in HfO₂, HfO₂ at 1.8 Å", "YB₆ ends, before relaxing and in one cell of its face, in B₂, B₂ at 1.1 Å, YB₂ at 2.0 Å, B₂ at 2.9 Å"], "other_endings": ["in the same DFT with YB₆ ending in YB₂, B₂ at 0.9 Å, B₂ at 2.0 Å, YB₂ at 2.9 Å, which ranks 0.34 J/m² behind: electron barrier 2.24 eV, hole barrier 4.07 eV, dipole +0.57 eV and work of separation 1.43 J/m², with a bare work function of 3.69 eV for YB₆ and Y–O nearest across (its joined cell's furthest atom, of O, moved 1.42 Å; less sure, for a rearranged joined cell and the start of a reaction or of mixing)"], "bonding": "shortest distance across 1.46 Å (B–O, the film's atom first); contacts within 1.17 times their covalent radii and 0.7 Å of both atoms' shortest: B–O 5.4 per nm² at 1.46–1.53 Å, B–Hf 4.1 per nm² at 2.33–2.82 Å", "structure": {"cell_A": [[7.128, 0.0, 0.0], [0.0, 10.305, 0.0], [0.0, 0.0, 43.2]], "symbols": "Hf O O Hf O O Hf O O Hf O O Hf O O Hf O O Hf O O Hf O O Hf O O Hf O O Hf O O Hf O O Hf O O Hf O O Hf O O Hf O O Hf O O Hf O O Hf O O Hf O O Hf O O Hf O O Hf O O Hf O O Hf O O Hf O O Hf O O Hf O O Hf O O Hf O O Hf O O Hf O O Hf O O Hf O O Hf O O Hf O O Hf O O Hf O O Hf O O Hf O O Hf O O Hf O O Hf O O Hf O O Y B B B B B B Y B B B B B B Y B B B B B B Y B B B B B B Y B B B B B B Y B B B B B B Y B B B B B B Y B B B B B B Y B B B B B B Y B B B B B B Y B B B B B B Y B B B B B B", "substrate_atoms": 132, "positions_from_the_learned_potential_A": [[7.13, 2.05, 6.95], [1.78, 0.91, 6.61], [1.78, 3.34, 6.68], [1.78, 9.83, 8.22], [0.0, 0.69, 8.46], [7.13, 3.31, 8.51], [0.0, 2.52, 10.44], [1.78, 1.57, 10.43], [1.78, 4.14, 10.28], [1.78, 0.0, 12.12], [0.0, 1.04, 12.12], [0.0, 3.61, 12.12], [0.0, 2.58, 13.9], [1.78, 1.54, 13.9], [1.78, 4.11, 13.9], [1.78, 0.0, 15.68], [0.0, 1.04, 15.68], [0.0, 3.61, 15.68], [0.0, 2.58, 17.46], [1.78, 1.54, 17.46], [1.78, 4.11, 17.46], [1.78, 0.0, 19.24], [0.0, 1.04, 19.24], [0.0, 3.61, 19.24], [7.09, 2.59, 20.99], [1.76, 1.58, 20.89], [1.7, 4.08, 21.09], [1.83, 10.0, 23.0], [0.16, 0.92, 22.89], [6.77, 3.56, 22.93], [0.14, 2.29, 24.44], [1.91, 1.14, 24.87], [1.76, 3.59, 24.29], [7.13, 7.2, 6.95], [1.78, 6.06, 6.61], [1.78, 8.49, 6.68], [1.78, 4.68, 8.22], [0.0, 5.85, 8.46], [7.13, 8.47, 8.51], [0.0, 7.67, 10.44], [1.78, 6.72, 10.43], [1.78, 9.29, 10.28], [1.78, 5.15, 12.12], [0.0, 6.19, 12.12], [0.0, 8.77, 12.12], [0.0, 7.73, 13.9], [1.78, 6.69, 13.9], [1.78, 9.27, 13.9], [1.78, 5.15, 15.68], [0.0, 6.19, 15.68], [0.0, 8.77, 15.68], [0.0, 7.73, 17.46], [1.78, 6.69, 17.46], [1.78, 9.27, 17.46], [1.78, 5.15, 19.24], [0.0, 6.19, 19.24], [0.0, 8.77, 19.24], [0.0, 7.74, 21.01], [1.79, 6.71, 20.94], [1.71, 9.24, 21.11], [1.87, 4.99, 22.87], [0.2, 6.11, 22.87], [6.98, 8.72, 22.99], [0.24, 7.44, 24.57], [1.94, 6.19, 24.92], [1.88, 8.72, 24.55], [3.56, 2.05, 6.95], [5.35, 0.91, 6.61], [5.35, 3.34, 6.68], [5.35, 9.83, 8.22], [3.57, 0.69, 8.46], [3.56, 3.31, 8.51], [3.57, 2.52, 10.44], [5.35, 1.57, 10.43], [5.34, 4.14, 10.28], [5.35, 0.0, 12.12], [3.56, 1.04, 12.12], [3.56, 3.61, 12.12], [3.56, 2.58, 13.9], [5.35, 1.54, 13.9], [5.35, 4.11, 13.9], [5.35, 0.0, 15.68], [3.56, 1.04, 15.68], [3.56, 3.61, 15.68], [3.56, 2.58, 17.46], [5.35, 1.54, 17.46], [5.35, 4.11, 17.46], [5.35, 0.0, 19.24], [3.56, 1.04, 19.24], [3.56, 3.61, 19.24], [3.54, 2.5, 20.94], [5.34, 1.49, 21.18], [5.41, 4.13, 20.97], [5.31, 10.25, 22.9], [3.42, 1.02, 22.83], [3.73, 3.6, 22.68], [3.55, 2.49, 24.37], [5.36, 1.57, 24.44], [4.52, 4.28, 24.9], [3.56, 7.2, 6.95], [5.35, 6.06, 6.61], [5.35, 8.49, 6.68], [5.35, 4.68, 8.22], [3.57, 5.85, 8.46], [3.56, 8.47, 8.51], [3.57, 7.67, 10.44], [5.35, 6.72, 10.43], [5.34, 9.29, 10.28], [5.35, 5.15, 12.12], [3.56, 6.19, 12.12], [3.56, 8.77, 12.12], [3.56, 7.73, 13.9], [5.35, 6.69, 13.9], [5.35, 9.27, 13.9], [5.35, 5.15, 15.68], [3.56, 6.19, 15.68], [3.56, 8.77, 15.68], [3.56, 7.73, 17.46], [5.35, 6.69, 17.46], [5.35, 9.27, 17.46], [5.35, 5.15, 19.24], [3.56, 6.19, 19.24], [3.56, 8.77, 19.24], [3.57, 7.68, 20.97], [5.36, 6.65, 21.19], [5.44, 9.27, 21.03], [5.35, 5.13, 22.84], [3.48, 6.21, 22.85], [3.68, 8.75, 22.73], [3.68, 7.57, 24.52], [5.48, 6.67, 24.33], [4.7, 9.39, 24.8], [2.08, 8.8, 36.38], [6.46, 9.82, 36.58], [4.92, 7.67, 36.59], [4.94, 9.27, 36.11], [6.43, 8.22, 36.1], [4.04, 9.96, 34.88], [0.22, 7.55, 34.87], [4.69, 7.01, 33.95], [4.05, 1.19, 33.95], [2.61, 9.45, 33.94], [0.24, 7.55, 33.12], [4.05, 9.97, 33.13], [6.43, 8.27, 32.01], [5.0, 9.27, 32.01], [2.26, 8.96, 31.01], [6.44, 9.79, 31.15], [5.0, 7.74, 31.13], [5.03, 9.28, 30.27], [6.46, 8.27, 30.28], [4.12, 10.02, 29.12], [0.33, 7.58, 29.19], [4.51, 7.24, 28.2], [4.08, 1.25, 28.25], [2.69, 9.48, 28.26], [0.31, 7.56, 27.42], [4.11, 10.02, 27.36], [6.35, 8.38, 26.57], [5.1, 9.27, 26.2], [4.46, 1.93, 36.38], [1.71, 2.95, 36.58], [0.17, 0.8, 36.59], [0.19, 2.4, 36.11], [1.68, 1.35, 36.1], [6.42, 3.09, 34.88], [2.6, 0.68, 34.87], [7.06, 0.14, 33.95], [6.43, 4.63, 33.95], [4.99, 2.58, 33.94], [2.62, 0.68, 33.12], [6.43, 3.1, 33.13], [1.67, 1.4, 32.01], [0.25, 2.4, 32.01], [4.53, 2.12, 31.0], [1.68, 2.93, 31.13], [0.25, 0.88, 31.12], [0.23, 2.42, 30.28], [1.68, 1.4, 30.26], [6.38, 3.19, 29.2], [2.67, 0.71, 29.13], [6.89, 0.12, 28.21], [6.43, 4.71, 28.32], [4.97, 2.68, 28.26], [2.67, 0.68, 27.4], [6.44, 3.2, 27.44], [1.61, 1.38, 26.32], [0.42, 2.31, 26.76], [6.83, 5.37, 36.38], [4.08, 6.38, 36.58], [2.54, 4.24, 36.59], [2.57, 5.83, 36.11], [4.06, 4.78, 36.1], [1.67, 6.53, 34.88], [4.97, 4.12, 34.87], [2.31, 3.57, 33.95], [1.68, 8.06, 33.95], [0.23, 6.01, 33.94], [5.0, 4.12, 33.12], [1.68, 6.53, 33.13], [4.05, 4.83, 32.01], [2.63, 5.84, 32.01], [6.99, 5.49, 31.03], [4.06, 6.36, 31.16], [2.61, 4.31, 31.14], [2.64, 5.85, 30.31], [4.04, 4.85, 30.29], [1.73, 6.57, 29.18], [4.98, 4.2, 29.16], [2.14, 3.75, 28.24], [1.75, 8.09, 28.3], [0.29, 6.05, 28.32], [4.98, 4.26, 27.43], [1.78, 6.53, 27.46], [4.05, 4.87, 26.14], [2.67, 5.84, 26.2]], "relaxed_positions_A": [[7.13, 2.05, 6.95], [1.78, 0.91, 6.61], [1.78, 3.34, 6.68], [1.78, 9.83, 8.22], [0.0, 0.69, 8.46], [7.13, 3.31, 8.51], [0.0, 2.52, 10.44], [1.78, 1.57, 10.43], [1.78, 4.14, 10.28], [1.78, 0.0, 12.12], [0.0, 1.04, 12.12], [0.0, 3.61, 12.12], [0.0, 2.58, 13.9], [1.78, 1.54, 13.9], [1.78, 4.11, 13.9], [1.78, 0.0, 15.68], [0.0, 1.04, 15.68], [0.0, 3.61, 15.68], [0.0, 2.58, 17.46], [1.78, 1.54, 17.46], [1.78, 4.11, 17.46], [1.78, 0.0, 19.24], [0.0, 1.04, 19.24], [0.0, 3.61, 19.24], [7.09, 2.6, 21.02], [1.75, 1.61, 20.85], [1.7, 4.11, 21.08], [1.83, 10.02, 23.02], [0.16, 0.96, 22.85], [6.79, 3.59, 22.94], [0.16, 2.29, 24.46], [1.92, 1.11, 24.8], [1.77, 3.58, 24.28], [7.13, 7.2, 6.95], [1.78, 6.06, 6.61], [1.78, 8.49, 6.68], [1.78, 4.68, 8.22], [0.0, 5.85, 8.46], [7.13, 8.47, 8.51], [0.0, 7.67, 10.44], [1.78, 6.72, 10.43], [1.78, 9.29, 10.28], [1.78, 5.15, 12.12], [0.0, 6.19, 12.12], [0.0, 8.77, 12.12], [0.0, 7.73, 13.9], [1.78, 6.69, 13.9], [1.78, 9.27, 13.9], [1.78, 5.15, 15.68], [0.0, 6.19, 15.68], [0.0, 8.77, 15.68], [0.0, 7.73, 17.46], [1.78, 6.69, 17.46], [1.78, 9.27, 17.46], [1.78, 5.15, 19.24], [0.0, 6.19, 19.24], [0.0, 8.77, 19.24], [0.0, 7.76, 21.05], [1.79, 6.74, 20.89], [1.7, 9.28, 21.11], [1.85, 5.0, 22.89], [0.2, 6.16, 22.82], [6.98, 8.75, 23.0], [0.25, 7.47, 24.59], [1.93, 6.17, 24.88], [1.89, 8.72, 24.56], [3.56, 2.05, 6.95], [5.35, 0.91, 6.61], [5.35, 3.34, 6.68], [5.35, 9.83, 8.22], [3.57, 0.69, 8.46], [3.56, 3.31, 8.51], [3.57, 2.52, 10.44], [5.35, 1.57, 10.43], [5.34, 4.14, 10.28], [5.35, 0.0, 12.12], [3.56, 1.04, 12.12], [3.56, 3.61, 12.12], [3.56, 2.58, 13.9], [5.35, 1.54, 13.9], [5.35, 4.11, 13.9], [5.35, 0.0, 15.68], [3.56, 1.04, 15.68], [3.56, 3.61, 15.68], [3.56, 2.58, 17.46], [5.35, 1.54, 17.46], [5.35, 4.11, 17.46], [5.35, 0.0, 19.24], [3.56, 1.04, 19.24], [3.56, 3.61, 19.24], [3.54, 2.51, 20.95], [5.34, 1.51, 21.13], [5.43, 4.15, 20.97], [5.31, 10.28, 22.91], [3.43, 1.04, 22.79], [3.73, 3.61, 22.67], [3.57, 2.51, 24.37], [5.37, 1.59, 24.4], [4.58, 4.29, 24.85], [3.56, 7.2, 6.95], [5.35, 6.06, 6.61], [5.35, 8.49, 6.68], [5.35, 4.68, 8.22], [3.57, 5.85, 8.46], [3.56, 8.47, 8.51], [3.57, 7.67, 10.44], [5.35, 6.72, 10.43], [5.34, 9.29, 10.28], [5.35, 5.15, 12.12], [3.56, 6.19, 12.12], [3.56, 8.77, 12.12], [3.56, 7.73, 13.9], [5.35, 6.69, 13.9], [5.35, 9.27, 13.9], [5.35, 5.15, 15.68], [3.56, 6.19, 15.68], [3.56, 8.77, 15.68], [3.56, 7.73, 17.46], [5.35, 6.69, 17.46], [5.35, 9.27, 17.46], [5.35, 5.15, 19.24], [3.56, 6.19, 19.24], [3.56, 8.77, 19.24], [3.57, 7.7, 20.99], [5.36, 6.67, 21.16], [5.43, 9.29, 21.03], [5.35, 5.15, 22.86], [3.47, 6.22, 22.82], [3.66, 8.77, 22.73], [3.69, 7.57, 24.51], [5.49, 6.69, 24.31], [4.72, 9.39, 24.76], [2.13, 8.82, 36.38], [6.51, 9.84, 36.59], [4.97, 7.69, 36.59], [4.99, 9.29, 36.11], [6.48, 8.24, 36.11], [4.09, 9.99, 34.88], [0.27, 7.58, 34.88], [4.74, 7.03, 33.95], [4.1, 1.22, 33.95], [2.66, 9.47, 33.95], [0.29, 7.57, 33.12], [4.1, 9.99, 33.14], [6.48, 8.29, 32.01], [5.05, 9.29, 32.01], [2.19, 8.72, 31.11], [6.49, 9.82, 31.14], [5.05, 7.77, 31.13], [5.08, 9.3, 30.25], [6.5, 8.27, 30.28], [4.14, 10.0, 29.1], [0.36, 7.55, 29.18], [4.64, 7.09, 28.13], [4.1, 1.24, 28.22], [2.72, 9.46, 28.23], [0.32, 7.55, 27.41], [4.15, 10.01, 27.34], [6.34, 8.35, 26.56], [5.12, 9.28, 26.16], [4.51, 1.95, 36.38], [1.76, 2.97, 36.59], [0.21, 0.82, 36.59], [0.24, 2.42, 36.11], [1.73, 1.37, 36.11], [6.47, 3.12, 34.88], [2.65, 0.71, 34.88], [7.11, 0.16, 33.95], [6.48, 4.65, 33.95], [5.04, 2.6, 33.95], [2.67, 0.7, 33.12], [6.48, 3.12, 33.14], [1.72, 1.42, 32.01], [0.3, 2.42, 32.01], [4.58, 1.88, 31.09], [1.73, 2.94, 31.13], [0.3, 0.89, 31.13], [0.28, 2.43, 30.27], [1.72, 1.41, 30.25], [6.41, 3.17, 29.18], [2.69, 0.69, 29.11], [6.94, 0.05, 28.16], [6.47, 4.68, 28.28], [5.01, 2.66, 28.24], [2.69, 0.66, 27.36], [6.47, 3.16, 27.41], [1.66, 1.33, 26.25], [0.49, 2.25, 26.77], [6.88, 5.39, 36.38], [4.13, 6.4, 36.59], [2.59, 4.26, 36.59], [2.62, 5.85, 36.11], [4.11, 4.81, 36.11], [1.72, 6.55, 34.88], [5.02, 4.14, 34.88], [2.36, 3.6, 33.95], [1.73, 8.09, 33.95], [0.28, 6.04, 33.95], [5.05, 4.14, 33.12], [1.73, 6.55, 33.14], [4.1, 4.86, 32.01], [2.68, 5.86, 32.01], [6.92, 5.29, 31.09], [4.11, 6.38, 31.15], [2.67, 4.33, 31.14], [2.69, 5.86, 30.29], [4.09, 4.86, 30.28], [1.76, 6.55, 29.16], [5.01, 4.18, 29.14], [2.15, 3.73, 28.15], [1.77, 8.07, 28.26], [0.31, 6.04, 28.3], [5.0, 4.23, 27.4], [1.79, 6.5, 27.43], [4.05, 4.85, 26.1], [2.67, 5.79, 26.16]], "largest_force_eV_per_A": 0.079}, "run_times": ["structure search with the learned potential PET-MAD and D3 (216 atoms): 589 s on 16 vCPUs (AMD EPYC).", "r²SCAN+rVV10 potentials and edges of a bulk crystal in our DFT code (6 atoms): 4 s on 16 vCPUs (AMD EPYC).", "HSE06 band edges of a bulk crystal in our DFT code (6 atoms): 7 s on 16 vCPUs (AMD EPYC).", "r²SCAN+rVV10 relaxation of a slab in our DFT code, 5 runs (84 to 216 atoms): 117 to 974 s each on 16 vCPUs (AMD EPYC, Intel Xeon).", "r²SCAN+rVV10 single point of a slab in our DFT code, 2 runs (216 atoms): 635 to 668 s each on 60 vCPUs (Intel Xeon).", "r²SCAN+rVV10 single point of a slab in our DFT code, 3 runs (84 to 132 atoms): 96 to 623 s each on 16 vCPUs (Intel Xeon)."]}